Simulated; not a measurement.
{"formula": "Mg2MoGa3", "space_group": "Cmcm", "property": "Bader charges", "method": {"name": "r²SCAN, with Bader's analysis of the density", "program": "our DFT code", "known_error": "In our tests on over 100 crystals, our DFT code's and VASP's mean charges of an element differed by 0.01 e in the median, and by about 0.3 e at most, in perchlorates, where our DFT code's match a calculation with all the electrons."}, "notes": ["Sites are numbered by element in the order of the structure's list, and are given only where an element's atoms differ by 0.05 e or more.", "A Bader charge is not an oxidation state: in a salt it's usually smaller, and in an alloy it also counts how the atoms share the space.", "Our own script averages the atoms' charges, and gives any maximum of the density on a bond between two like atoms of a non-metal or metalloid to those atoms.", "Electrons between the atoms, as in an electride, count as an atom's unless the density has a maximum there."], "structure": {"cell": {"a": 5.442, "b": 8.886, "c": 8.661}, "sites": [["Mg", "8f", 0, 0.3197, 0.0697], ["Mo", "4c", 0, 0.8428, 0.25], ["Ga", "4a", 0, 0, 0], ["Ga", "8g", 0.2343, 0.5911, 0.25]], "relaxed_in": "r²SCAN", "starting_structure": "a guess, made by putting other elements into another crystal's structure, and relaxing or resizing it with learned potentials"}, "values": {"mean_charges_e": {"Mg": 1.56, "Mo": -0.77, "Ga": -0.78}, "charges_of_unlike_sites_e": {"Ga1": -0.72, "Ga2": -0.82}, "mean_basin_volumes_Å3": {"Mg": 6.8, "Mo": 24.7, "Ga": 22.2}}, "ground_state": {"method": "r²SCAN", "program": "our DFT code", "energy_above_hull_meV_per_atom": 0, "magnetic_order": "none"}, "run_times": {"this_property": ["Our DFT code, r²SCAN single point with Bader charges (12 atoms, 500 k-points): 14 s on 16 vCPUs (AMD EPYC)."]}}